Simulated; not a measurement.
{"material": "P-4m2 InGaP₂(112) [zincblende (110)] on P4₂/mnm ZnF₂(100)", "family": "junctions of semiconductors and insulators", "design": {"substrate": "ZnF2", "film": "InGaP2", "fit": 1}, "method": "One abrupt interface between two stoichiometric slabs in vacuum, at 0 K, with the film strained to the substrate. Indices are on the axes of each space group's standard setting. Each crystal was relaxed beforehand in r²SCAN+rVV10 in VASP. The learned potential PET-MAD ranked its faces and endings, and with D3 chose the arrangement, and but for magnetic metals and some other magnets set the film's thinning and inner displacements and each slab's far face, which DFT holds as they are. r²SCAN+rVV10 in our DFT code (PAW, 480 eV, dipole correction) relaxed up to 6 Å on each side of the interface, and the same atoms of each slab alone, for up to three pairs of endings. The values are those of the pair with the highest work of separation less the cost of its two cuts, which is the potential's less what the bare slabs gain in DFT. Band edges are those of the unstrained bulk crystals in HSE06, plus any spin–orbit shift from r²SCAN in VASP, lined up by the atoms' potentials in each slab's middle, and followed to the interface along any field there.", "check_against_measurements": {"summary": "The valence offsets were compared with published measurements on 103 pairs, whatever face was measured, and the conduction offsets on 40, many of them derived from measured gaps. They were 0.91 and 0.93 eV off (root mean square). Half of the valence offsets were within 0.38 eV, but 19 missed by over 1 eV, and the worst by 3.9 eV. Sorted afterwards, those with a face that is said to be made neutral by a partly filled plane, or with a warning of a field, did no better than predicting no change, and those with a gap of over 6 eV were about 1.2 eV off. The work and the dipole are unchecked. About a fifth of the library was added after this comparison: most of its magnets, ordered alloys and semimetals, every crystal of over 24 atoms, and those with Pr, Nd or a noble gas.", "properties": {"valence offset": {"bar": "missed, with a mean error in a change of 0.92 eV, against a bar of 0.35 and 1.76 for predicting no change", "least_change_taken_as_resolved": "0.95 eV"}, "conduction offset": {"bar": "missed, with a mean error in a change of 0.70 eV, against a bar of 0.35 and 1.42 for predicting no change", "least_change_taken_as_resolved": "0.95 eV"}}}, "warnings": ["InGaP₂ is a small ordered cell, which stands for a crystal whose mixed atoms are usually disordered. Its gap and band edges may differ from a random one's by a few tenths of an eV.", "Nothing tests how far the two crystals would react in time, or whether this interface could be grown. Other faces, endings or oxygen contents can give very different values."], "caution": "Some of these results are doubtful; see the notes after them.", "substrate": {"formula": "ZnF2", "space_group": "P4_2/mnm", "lattice_lengths_A": [4.683, 4.683, 3.132], "face": "(100)", "cells_in_the_ending": 1, "outer_planes_before_relaxing": "F, Zn at 0.9 Å, F at 1.8 Å, F at 2.3 Å", "on_the_relaxed_bare_face": "each element's outermost atom lies at a depth of 0.0 Å for F and 1.0 Å for Zn", "hse06_gap_eV": 6.15, "r2scan_rvv10_gap_without_spin_orbit_coupling_eV": 4.2, "spin_orbit_coupling_included": true, "bare_ionisation_energy_eV": 10.45, "bare_electron_affinity_eV": 4.3}, "film": {"formula": "InGaP2", "space_group": "P-4m2", "lattice_lengths_A": [3.985, 3.985, 5.709], "face": "(112)", "cells_in_the_ending": 1, "outer_planes_before_relaxing": "InGaP₂, InGaP₂ at 2.1 Å", "on_the_relaxed_bare_face": "each element's outermost atom lies at a depth of 0.0 Å for P, 0.7 Å for In and 0.8 Å for Ga", "note": "The lattice lengths are the unstrained crystal's, and the bare levels the strained film's.", "hse06_gap_eV": 1.78, "r2scan_rvv10_gap_without_spin_orbit_coupling_eV": 1.39, "spin_orbit_coupling_included": true, "bare_ionisation_energy_eV": 5.53, "bare_electron_affinity_eV": 3.75}, "fit": "1 cell of InGaP₂(112) on 3 of ZnF₂(100), with [1-10] along [01-1], in 44.0 Å² and 116 atoms; the film is strained by +1.6% and −4.2% in the plane and +0.7% along its normal", "values": {"valence_offset_eV": 3.86, "conduction_offset_eV": -0.51, "work_of_separation_J_per_m2": 0.89, "shortest_distance_across_A": 1.9, "interface_dipole_eV": -1.06, "alignment": "straddling (type I), with the lower conduction edge in InGaP₂ and the higher valence edge in InGaP₂"}, "standard_errors": {}, "definitions": {"valence_offset_eV": "The film's valence edge less the substrate's.", "conduction_offset_eV": "The film's conduction edge less the substrate's.", "work_of_separation_J_per_m2": "The energy to part the interface into two relaxed slabs, with the film still strained.", "shortest_distance_across_A": "The shortest distance between an atom of the substrate and one of the film.", "interface_dipole_eV": "How far joining raises the film's levels against the substrate's, from where a common vacuum level puts them."}, "search": ["the learned potential PET-MAD, with D3's dispersion, relaxed 32 placings, and has a work of separation of 0.91 J/m² for this one", "ZnF₂ ends, before relaxing and in one cell of its face, in F, Zn at 0.9 Å, F at 1.8 Å, F at 2.3 Å", "InGaP₂ ends, before relaxing and in one cell of its face, in InGaP₂, InGaP₂ at 2.1 Å", "InGaP₂'s indices are on its ordered cell's axes, and its (112) is the (110) face of its parent zincblende"], "other_endings": [], "bonding": "shortest distance across 1.90 Å (Ga–F, the film's atom first); contacts within 1.17 times their covalent radii and 0.7 Å of both atoms' shortest: Ga–F 2.3 per nm² at 1.90 Å, In–F 2.3 per nm² at 2.10 Å, P–Zn 4.5 per nm² at 2.33–2.34 Å", "structure": {"cell_A": [[3.132, 4.683, 0.0], [-6.264, 4.683, 0.0], [0.0, 0.0, 53.76]], "symbols": "F Zn F F Zn F F Zn F F Zn F F Zn F F Zn F F Zn F F Zn F F Zn F F Zn F F Zn F F Zn F F Zn F F Zn F F Zn F F Zn F F Zn F F Zn F F Zn F F Zn F F Zn F F Zn F F Zn F F Zn F P In Ga P P In Ga P P In Ga P P In Ga P P In Ga P P In Ga P P In Ga P P In Ga P P In Ga P P In Ga P P In Ga P", "substrate_atoms": 72, "positions_from_the_learned_potential_A": [[-3.14, 6.41, 6.62], [-1.57, 6.99, 7.59], [-3.13, 8.05, 8.47], [-1.56, 5.66, 9.08], [-3.13, 4.69, 9.96], [-4.7, 3.75, 10.87], [-3.13, 6.09, 11.4], [-1.57, 7.02, 12.31], [-3.13, 7.95, 13.23], [-1.57, 5.61, 13.73], [-3.13, 4.68, 14.65], [-4.7, 3.76, 15.57], [-3.13, 6.1, 16.07], [-1.57, 7.02, 16.99], [-3.13, 7.95, 17.91], [-1.57, 5.61, 18.41], [-3.13, 4.68, 19.33], [-4.69, 3.72, 20.22], [-3.12, 5.98, 20.85], [-1.66, 7.15, 21.72], [-3.22, 7.96, 22.55], [-1.7, 5.83, 23.28], [-3.12, 4.62, 24.15], [-3.21, 8.71, 25.31], [-0.0, 1.72, 6.62], [-4.7, 6.99, 7.59], [-0.0, 3.37, 8.47], [-4.7, 5.66, 9.08], [0.0, 0.01, 9.96], [1.57, 3.75, 10.87], [-0.0, 1.41, 11.4], [-4.7, 7.02, 12.31], [0.0, 3.26, 13.23], [-4.7, 5.61, 13.73], [0.0, 0.0, 14.65], [1.57, 3.76, 15.57], [0.0, 1.42, 16.07], [-4.7, 7.02, 16.99], [0.0, 3.26, 17.91], [-4.7, 5.61, 18.41], [0.0, 0.0, 19.33], [1.56, 3.73, 20.2], [0.04, 1.35, 20.84], [-4.64, 6.97, 21.67], [0.08, 3.35, 22.38], [-4.78, 5.76, 23.58], [-0.18, 1.25, 24.73], [0.39, 5.51, 25.44], [-0.0, 6.41, 6.62], [-1.57, 2.31, 7.59], [-3.13, 3.37, 8.47], [1.57, 5.66, 9.08], [0.0, 4.69, 9.96], [-1.56, 3.75, 10.87], [-0.0, 6.09, 11.4], [-1.57, 2.34, 12.31], [-3.13, 3.26, 13.23], [1.57, 5.61, 13.73], [0.0, 4.68, 14.65], [-1.57, 3.76, 15.57], [-0.0, 6.1, 16.07], [-1.57, 2.34, 16.99], [-3.13, 3.26, 17.91], [1.57, 5.61, 18.41], [0.0, 4.68, 19.33], [-1.58, 3.73, 20.24], [-0.04, 6.02, 20.97], [-1.56, 2.35, 21.64], [-3.2, 3.35, 22.66], [1.68, 5.74, 23.22], [-0.04, 4.84, 23.6], [-1.29, 3.55, 24.44], [-3.22, 5.1, 47.14], [-0.87, 4.73, 46.45], [-4.11, 7.09, 46.39], [-0.07, 2.43, 46.97], [-3.19, 8.63, 44.9], [-3.83, 3.9, 44.95], [-0.73, 1.55, 44.85], [0.08, 6.19, 44.69], [-0.02, 2.76, 42.9], [-3.79, 7.37, 42.79], [-0.72, 5.04, 42.76], [-3.06, 4.96, 42.74], [-0.01, 6.28, 40.87], [-0.66, 1.53, 40.79], [-3.82, 3.88, 40.77], [-3.02, 8.5, 40.69], [-3.12, 5.09, 38.85], [-0.64, 5.02, 38.77], [-3.8, 7.37, 38.75], [0.14, 2.63, 38.67], [-3.1, 8.59, 36.83], [-3.75, 3.84, 36.75], [-0.65, 1.5, 36.73], [0.16, 6.12, 36.65], [0.05, 2.72, 34.81], [-3.73, 7.33, 34.73], [-0.63, 5.0, 34.71], [-2.96, 4.94, 34.63], [0.07, 6.21, 32.79], [-0.57, 1.47, 32.71], [-3.74, 3.81, 32.69], [-2.93, 8.43, 32.61], [-3.05, 4.98, 30.73], [-0.57, 4.99, 30.69], [-3.72, 7.27, 30.7], [0.21, 2.59, 30.61], [-3.0, 8.53, 28.85], [-3.67, 3.79, 28.53], [-0.57, 1.4, 28.7], [0.24, 6.06, 28.58], [0.08, 2.46, 26.71], [-3.73, 7.34, 26.81], [-0.61, 4.71, 26.81], [-2.87, 5.03, 26.45]], "relaxed_positions_A": [[-3.14, 6.41, 6.62], [-1.57, 6.99, 7.59], [-3.13, 8.05, 8.47], [-1.56, 5.66, 9.08], [-3.13, 4.69, 9.96], [-4.7, 3.75, 10.87], [-3.13, 6.09, 11.4], [-1.57, 7.02, 12.31], [-3.13, 7.95, 13.23], [-1.57, 5.61, 13.73], [-3.13, 4.68, 14.65], [-4.7, 3.76, 15.57], [-3.13, 6.1, 16.07], [-1.57, 7.02, 16.99], [-3.13, 7.95, 17.91], [-1.57, 5.61, 18.41], [-3.13, 4.68, 19.33], [-4.69, 3.7, 20.18], [-3.13, 5.97, 20.83], [-1.66, 7.14, 21.71], [-3.21, 7.98, 22.5], [-1.69, 5.81, 23.24], [-3.13, 4.62, 24.13], [-3.21, 8.76, 25.27], [-0.0, 1.72, 6.62], [-4.7, 6.99, 7.59], [-0.0, 3.37, 8.47], [-4.7, 5.66, 9.08], [0.0, 0.01, 9.96], [1.57, 3.75, 10.87], [-0.0, 1.41, 11.4], [-4.7, 7.02, 12.31], [0.0, 3.26, 13.23], [-4.7, 5.61, 13.73], [0.0, 0.0, 14.65], [1.57, 3.76, 15.57], [0.0, 1.42, 16.07], [-4.7, 7.02, 16.99], [0.0, 3.26, 17.91], [-4.7, 5.61, 18.41], [0.0, 0.0, 19.33], [1.57, 3.71, 20.16], [0.03, 1.35, 20.82], [-4.65, 6.96, 21.69], [0.08, 3.38, 22.32], [-4.78, 5.8, 23.54], [-0.22, 1.29, 24.71], [0.41, 5.51, 25.4], [-0.0, 6.41, 6.62], [-1.57, 2.31, 7.59], [-3.13, 3.37, 8.47], [1.57, 5.66, 9.08], [0.0, 4.69, 9.96], [-1.56, 3.75, 10.87], [-0.0, 6.09, 11.4], [-1.57, 2.34, 12.31], [-3.13, 3.26, 13.23], [1.57, 5.61, 13.73], [0.0, 4.68, 14.65], [-1.57, 3.76, 15.57], [0.0, 6.1, 16.07], [-1.57, 2.34, 16.99], [-3.13, 3.26, 17.91], [1.57, 5.61, 18.41], [0.0, 4.68, 19.33], [-1.58, 3.71, 20.21], [-0.03, 6.04, 20.91], [-1.57, 2.36, 21.64], [-3.22, 3.39, 22.6], [1.66, 5.73, 23.17], [-0.04, 4.81, 23.61], [-1.31, 3.5, 24.36], [-3.19, 5.12, 47.14], [-0.84, 4.75, 46.45], [-4.08, 7.11, 46.39], [-0.04, 2.45, 46.97], [-3.16, 8.65, 44.9], [-3.8, 3.92, 44.95], [-0.7, 1.57, 44.85], [0.11, 6.21, 44.69], [0.01, 2.78, 42.9], [-3.76, 7.39, 42.79], [-0.69, 5.06, 42.76], [-3.03, 4.98, 42.74], [0.02, 6.3, 40.87], [-0.63, 1.55, 40.79], [-3.79, 3.9, 40.77], [-2.99, 8.52, 40.69], [-3.09, 5.11, 38.85], [-0.6, 5.04, 38.77], [-3.77, 7.39, 38.75], [0.17, 2.65, 38.67], [-3.07, 8.61, 36.83], [-3.72, 3.86, 36.75], [-0.62, 1.52, 36.73], [0.19, 6.14, 36.65], [0.09, 2.74, 34.81], [-3.7, 7.36, 34.73], [-0.59, 5.02, 34.71], [-2.92, 4.96, 34.63], [0.11, 6.24, 32.79], [-0.54, 1.49, 32.71], [-3.71, 3.84, 32.69], [-2.9, 8.46, 32.61], [-3.02, 5.01, 30.72], [-0.54, 5.01, 30.7], [-3.68, 7.29, 30.7], [0.25, 2.61, 30.6], [-2.98, 8.55, 28.83], [-3.64, 3.83, 28.53], [-0.53, 1.43, 28.69], [0.27, 6.1, 28.58], [0.08, 2.49, 26.69], [-3.71, 7.37, 26.77], [-0.58, 4.74, 26.83], [-2.85, 5.05, 26.42]], "largest_force_eV_per_A": 0.054}, "notes_on_the_results": {"warnings": ["The joined cell has rearranged, moving an atom of F in ZnF₂ by 2.1 Å, and another search could end elsewhere.", "The crystals have begun to react or mix, and the values include that. These atoms have lost at least half of their shortest bonds to their own crystal, and are bonded to the other: 1 F of ZnF₂ (from Zn to In)."]}, "run_times": ["structure search with the learned potential PET-MAD and D3 (116 atoms): 354 s on 16 vCPUs (AMD EPYC).", "r²SCAN+rVV10 potentials and edges of a bulk crystal in our DFT code, 2 runs (4 to 6 atoms): 5 s each on 16 vCPUs (AMD EPYC).", "HSE06 band edges of a bulk crystal in our DFT code, 2 runs (4 to 6 atoms): 7 to 8 s each on 16 vCPUs (AMD EPYC).", "r²SCAN+rVV10 relaxation of a slab in our DFT code, 3 runs (44 to 116 atoms): 44 to 324 s each on 16 vCPUs (AMD EPYC).", "r²SCAN+rVV10 single point of a slab in our DFT code, 3 runs (44 to 116 atoms): 24 to 163 s each on 16 vCPUs (AMD EPYC, Intel Xeon)."]}